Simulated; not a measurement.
{"title": "Diffusion of Os through WSi₂, as an interstitial", "series": ["Guests in WSi₂, between the sites", "Os in silicides, between the sites"], "method": "Plane-wave PAW DFT in our DFT code, in a neutral periodic cell of the ideal crystal, of fixed size, at 0 K, with no zero-point energy or spin–orbit coupling. The learned potential PET-OMat-S 1.0 proposed starting structures, and gives none of the values. r²SCAN relaxed them with quicker settings: a 2×2×2 k-mesh, a smearing of 0.2 eV, coarser grids, larger cores for a host's late metals, and plane waves that fade out around 390 eV. r²SCAN's energies are single points at those structures, on a 5×5×5 mesh (interpolated from a coarser one) with that cutoff at 570 eV and a search for lower electronic and magnetic states, and are extrapolated from a smearing of 0.1 eV to none. PBEsol, RPBE and optB86b-vdW gave single points on the coarse mesh, with spin only where r²SCAN has moments and with those structures stretched to each one's own lattice, and take r²SCAN's correction for the mesh.", "search": "The potential found 8 forms and tried 56 paths between them. r²SCAN then made 16 relaxations, screened the saddles that could matter by single points, and made 17 climbing-image elastic bands, from bent starts. No saddle's vibrations were calculated. The search lets the guest push out a host atom that stays near, but adds no other defect to the ideal crystal. This is diffusion through the perfect lattice, while in a real film grain boundaries are often much faster.", "definitions": "The migration barrier is the highest saddle of the lowest path found on which the guest can travel without end, over the defect's lowest form. The highest saddle over the guest's own element is the solution energy plus the barrier. The guest comes from hexagonal close-packed Os. A relaxation volume is by how much the defect would swell the crystal at a fixed shape (which the bulk modulus also assumes), and directions are on the conventional cell's three axes.", "known_errors": "Interstitials' barriers in compounds haven't been checked against measurements. In tests, a final mesh 1.6 times as dense moved 9 barriers by 0.01 eV on average (0.4% of their size, and 0.03 eV at most), and 21 vacancies' formation energies by 0.03 eV on average (1.4% of their size, and 0.13 eV at most). Cells of twice the size moved 14 barriers by 0.09 eV on average (3.0% of their size, and 0.39 eV at most), and 12 vacancies' formation energies by 0.07 eV on average (2.3% of their size, and 0.29 eV at most). VASP in our DFT code's place moved 7 barriers by 0.01 eV on average (0.3% of their size, and 0.02 eV at most), and 4 vacancies' formation energies by 0.01 eV on average (0.3% of their size, and 0.02 eV at most). The search can miss a lower path or form. Of 53 routes that a test searched again, twice as hard and with other potentials, 4 ended with a saddle or a resting form over 0.1 eV lower, and 2 with one that much higher, by up to 23% of the barrier. ", "host": {"name": "WSi₂", "structure": "tetragonal MoSi₂ type", "space_group": "I4/mmm (139)", "r²SCAN lattice constants, Å": [3.212, 3.212, 7.804], "r²SCAN bulk modulus, GPa": 234, "supercell": "192 sites, at least 15.03 Å from their images", "formation energy, eV per atom": {"r²SCAN": -0.31, "PBEsol": -0.45, "RPBE": -0.3, "optB86b-vdW": -0.31}, "r²SCAN mean Bader charges, e": {"W": 0.1, "Si": -0.05}, "r²SCAN chemical potentials, in eV from the pure elements'": {"W-rich": {"W": 0.0, "Si": -0.47}, "Si-rich": {"W": -0.93, "Si": 0.0}}}, "values": {"migration barrier, eV": {"r²SCAN": 2.75, "PBEsol": 2.66, "RPBE": 2.67, "optB86b-vdW": 2.69}, "solution energy, eV": {"r²SCAN": 6.55, "PBEsol": 6.45, "RPBE": 5.9, "optB86b-vdW": 6.01}, "highest saddle over the guest's own element, eV": {"r²SCAN": 9.3, "PBEsol": 9.11, "RPBE": 8.58, "optB86b-vdW": 8.7}, "directions": "That barrier is for travel within the (0 0 1) plane or any equivalent.", "migration barrier in all three dimensions, eV": {"r²SCAN": 3.12, "PBEsol": 3.01, "RPBE": 2.94, "optB86b-vdW": 2.98}, "agreement": "r²SCAN, PBEsol, RPBE and optB86b-vdW put the migration barrier from 2.66 to 2.75 eV, a spread of 3% of r²SCAN's value."}, "rates": {"about": "Each is log₁₀ of a rate in s⁻¹, as ν exp(−E/kT) with that functional's energy. ν is 4 THz, the frequency in a sine-shaped well of the limiting hop's r²SCAN height, length and mass. That leaves out the entropy and the number of equivalent hops, which can add two or more decades, and an error of 0.1 eV is 0.75 decades at 400 °C.", "one interstitial's passages over the highest saddle": {"100 °C": {"r²SCAN": -24.6, "PBEsol": -23.3, "RPBE": -23.5, "optB86b-vdW": -23.7}, "400 °C": {"r²SCAN": -8.0, "PBEsol": -7.3, "RPBE": -7.4, "optB86b-vdW": -7.5}, "800 °C": {"r²SCAN": -0.3, "PBEsol": 0.1, "RPBE": 0.0, "optB86b-vdW": -0.0}}}, "the lowest form, in r²SCAN": {"form": "The guest lies off the sites, 1.74 Å from the nearest.", "guest's nearest atoms' distances, Å": {"Si": [2.17, 2.17, 2.17, 2.17], "W": [2.67, 2.67, 2.67, 2.67]}, "guest's Bader charge, e": -3.19, "guest's Bader volume, Å³": 21.1, "guest's moment, μB": 0.0, "relaxation volume, Å³": 29.1, "atoms around the guest (x y z from it, Å)": "Si 2.06 0.00 0.69; Si 0.00 2.06 -0.70; Si -2.06 0.00 0.69; Si 0.00 -2.06 -0.70; W 1.71 0.00 -2.04; W 0.00 -1.72 2.04; W 0.00 1.72 2.04; W -1.71 0.00 -2.04"}, "the highest saddle, in r²SCAN": {"on a hop in which": "an atom of Si moves 0.99 Å and an atom of Si moves 0.95 Å", "guest's nearest atoms' distances, Å": {"Si": [2.41, 2.41, 2.43, 2.65, 2.65, 2.74], "W": [2.68, 2.68, 2.69, 2.95, 2.95]}, "guest's moment, μB": 0.0, "relaxation volume, Å³": 25.4, "atoms around the guest (x y z from it, Å)": "Si -1.65 1.24 1.25; Si 1.65 1.24 1.25; Si 0.00 -0.66 -2.34; Si -1.51 -1.80 1.21; Si 1.51 -1.80 1.21; W 1.82 1.33 -1.46; W -1.82 1.33 -1.46; W 0.00 -0.30 2.68; Si 0.00 2.74 -0.09; W -1.71 -1.99 -1.35; W 1.71 -1.99 -1.35; Si 3.23 -0.31 -0.06; Si -3.23 -0.31 -0.06"}, "path": {"about": "Energies here are r²SCAN's with the quicker settings, over form A, which is the lowest with the final ones. These hops can be repeated without end, and each round advances the guest by 3.21 Å along [0 1 0] on average.", "forms": {"A": {"energy, eV": 0.0, "form": "The guest lies off the sites, 1.74 Å from the nearest."}, "B": {"energy, eV": 2.61, "form": "The guest is on a site of Si, 0.21 Å from its centre. An atom of Si (3.8 Å from the guest) lies off the sites, 2.18 Å from an atom of Si."}, "C": {"energy, eV": 2.54, "form": "The guest is on a site of Si, 0.47 Å from its centre. Empty or shared site: Si (2.2 Å from the guest). An atom of Si (2.4 Å from the guest) lies off the sites, 2.17 Å from an atom of Si. An atom of Si (2.5 Å from the guest) lies off the sites, 2.17 Å from an atom of Si."}}, "hops": [{"from": "A", "to": "B", "in which": "an atom of Si moves 2.17 Å, the guest moves 1.69 Å and an atom of Si moves 1.69 Å", "top, eV": 2.74}, {"from": "B", "to": "C", "in which": "an atom of Si moves 0.71 Å, the guest moves 0.66 Å and an atom of Si moves 0.66 Å", "top, eV": 2.71}, {"from": "C", "to": "B", "in which": "an atom of Si moves 0.99 Å and an atom of Si moves 0.95 Å", "top, eV": 2.71}, {"from": "B", "to": "A", "in which": "an atom of Si moves 2.17 Å, the guest moves 1.69 Å and an atom of Si moves 1.69 Å", "top, eV": 2.74}]}, "run_times": ["r²SCAN relaxation of the perfect supercell, in our DFT code (192 atoms): 130 s on 16 vCPUs (AMD EPYC).", "r²SCAN single points at the full cutoff, on the fine mesh with a search for lower electronic states, and on the coarse mesh, in our DFT code (192 atoms): 1,212 s on 32 vCPUs (AMD EPYC).", "single points in PBEsol, RPBE, optB86b-vdW, in our DFT code (192 atoms): 561 s on 8 vCPUs (AMD EPYC).", "relaxations of a reference crystal or molecule in each functional, in our DFT code, 8 runs (1 to 8 atoms): 9 to 91 s each on 8 vCPUs (AMD EPYC).", "a search for forms and paths with the learned potential PET-OMat-S 1.0, which only proposes structures, 2 runs (193 atoms): 618 to 1,049 s each on 8 vCPUs (AMD EPYC, Intel Xeon).", "a stretch of the search for the lowest path, which is many r²SCAN relaxations and elastic bands, in our DFT code (193 atoms): 972 s on one H100.", "r²SCAN single points at the full cutoff, on the fine mesh with a search for lower electronic states, and on the coarse mesh, in our DFT code, 5 runs (193 atoms): 61 to 97 s each on one H100.", "single points in PBEsol, RPBE, optB86b-vdW, in our DFT code (193 atoms): 75 s on one H100."]}